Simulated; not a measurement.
{"property": "cleavage with guests", "host": "NiAl", "host_structure": "B2", "plane": "(1 1 0)", "guest": "Cr on Ni sites", "coverage": "2.16 per nm², which is 1 in 4 of the plane's own cells", "series": ["The cleavage of B2 NiAl on (1 1 0), with guests on Ni sites, 1 in 4 cells", "The cleavage of B2 NiAl on (1 1 0), with Cr on Ni sites"], "definition": "The guests lie in an ordered sheet at the cut. The work of separation is the energy to part the crystal at a cut, per unit area, and so is the sum of the two new faces' energies. The rigid one moves the two sides apart with no atom relaxed, and the traction is its slope with the opening. The relaxed work's change for each guest is the guest's energy on the new face less that in the crystal, which is the segregation energy in Rice and Wang's theory of embrittlement. A negative one weakens the crystal. The number of guests is fixed, as in a fast fracture, and every cell is neutral. The relaxed work takes them from their lowest form in the crystal to their lowest on a face, and the rigid one parts the crystal as it has relaxed around them. The rigid values are those of one cut. The cut one layer further along, or one that leaves the guests on the other half, can be weaker. Other defects of the same atoms in the crystal, such as an interstitial guest beside a vacancy, weren't searched, and may be lower. The z axis is the plane's normal, so a slab's upper face is (1 1 0).", "method": "r²SCAN in VASP 6.6.1 (a patched build), on 56 sites that are 14.2 Å thick, in a cell of 7.01 × 7.01 Å at 71°, with about 12.5 Å of vacuum once they're apart. The learned potential PET-MAD ranked the plane's cuts, of which r²SCAN's lowest was taken, and searched the clean faces for a reconstruction in this cell. It then relaxed the guest from the faces' outermost Ni sites, and from each sort of Ni site in the crystal, in 22 relaxations. r²SCAN relaxed the lowest forms, and every value and structure here is DFT's. In the crystal the plane's lattice and the cell's lean were held, and its height relaxed on the coarser mesh, so the traction at no opening isn't quite zero. The guest started from 10.5 and 3.5 μB, which VASP spreads over all its valence electrons, so that its d shell gets under half. In the guest's relaxations, the host's own atoms were given moments only on a face whose clean form has some. Proposed forms in which a layer peels off were left out, since in a metastable crystal they begin another phase. So were clean faces on which the search's heat or hard shakes had put an atom on another element's site, or sunk one metal below another, which takes diffusion. The slab's middle, with 8 of its atoms, was held as in the crystal. The rest was relaxed on 15 k-points, and the energy is on 36 k-points, with Methfessel–Paxton smearing of 0.2 eV and, where its faces differ, a dipole correction. A relaxation had that only if the slab has a gap and its two vacuum levels differ by over 1 eV. The closed cell has the same points in the plane, and its cut was opened by lengthening its third vector, with fewer points along that as it opens, which can move the curve's tail by up to 3% of the work. All values are from plane waves to 600 eV and the PAW datasets Ni_sv_GW, Al and Cr_sv_GW. Stresses were corrected for the basis's Pulay stress. Moments, parallel on each face, were tried on any d elements among the atoms that lose bonds. A magnetic state is given if it's over 4 meV lower, so where moments are just setting in, a traction can be too high by a few per cent of the peak. PBEsol, RPBE and r²SCAN+rVV10 repeated the key energies, and the traction at r²SCAN's peak, as single points on its structures, strained to their own lattices, but for r²SCAN+rVV10, which is on r²SCAN's. The other functionals had the starting moments of r²SCAN's magnetic states, and tried no others. Bader's charges are from critic2. Neighbours are listed out to 3.02 Å, or to 1.22 times the nearest one's distance if that is more, and gaps are those on the k-mesh. There is no spin–orbit coupling, zero-point motion or temperature.", "known_errors": "Values of this sort haven't been checked against measurements. In a few tests, a finer k-mesh, a thicker slab or single points in a second code, our DFT code, moved a guest's change in the relaxed work by about 0.01 eV, or under 1% of its cell's work. A harder search of 9 random cases moved none by over 0.01 eV. Those forms are included, but a face, or a guest on a site, may have a lower one too. The changes in the rigid work and the traction depend far more on the guest's form, and on how it lies to the cut: with N in AlN, two equally low forms give the first as 0.0 and −1.0 eV. ", "change_in_the_relaxed_work_eV_per_guest": {"r2SCAN": -0.52, "PBEsol": -0.22, "RPBE": -0.32, "r2SCAN+rVV10": -0.52}, "agreement_on_that_change": "The methods agree on the sign. They span 0.3 eV, or 76% of their mean size.", "change_in_the_relaxed_work_percent": {"r2SCAN": -5.0, "PBEsol": -2.1, "RPBE": -3.7, "r2SCAN+rVV10": -4.4}, "change_in_the_rigid_work_eV_per_guest": {"r2SCAN": -0.27, "PBEsol": -0.06, "RPBE": -0.13, "r2SCAN+rVV10": -0.28}, "change_in_the_peak_traction_percent": {"r2SCAN": -2.1, "PBEsol": -0.1, "RPBE": -0.6, "r2SCAN+rVV10": -1.7}, "agreement_on_the_traction's_change": "A method is within 1.5 percentage points of zero, so the sign is unsure. The methods span 2 percentage points, or 178% of their mean size.", "relaxed_work_of_separation_J_per_m2": {"with_guests": {"r2SCAN": 3.38, "PBEsol": 3.55, "RPBE": 2.77, "r2SCAN+rVV10": 3.85}, "clean": {"r2SCAN": 3.55, "PBEsol": 3.62, "RPBE": 2.88, "r2SCAN+rVV10": 4.03}}, "peak_traction_GPa": {"with_guests": {"r2SCAN": 27.4, "PBEsol": 27.0, "RPBE": 22.7, "r2SCAN+rVV10": 28.5}, "clean": {"r2SCAN": 28.0, "PBEsol": 27.0, "RPBE": 22.9, "r2SCAN+rVV10": 29.0}}, "cut": {"bonds_broken_in_the_cell": "16 Ni–Al of 2.48 Å, 8 Ni–Ni of 2.86 Å, 8 Al–Al of 2.86 Å", "outermost_atoms": "4 Ni + 4 Al on both faces", "gap_between_its_atomic_planes_ang": 2.02}, "perfect_crystal_r2SCAN": {"space_group": "Pm-3m (221)", "conventional_cell_to_which_the_indices_refer": {"a_ang": 2.86}, "atoms": [{"element": "Ni", "neighbours_ang": "8 Al at 2.477, 6 Ni at 2.860", "bader_charge_e": -1.86}, {"element": "Al", "neighbours_ang": "8 Ni at 2.477, 6 Al at 2.860", "bader_charge_e": 1.86}]}, "guest_in_the_crystal_r2SCAN": {"distance_from_the_cut's_middle_ang": 1.02, "neighbours_ang": "8 Al at 2.565, 2 Ni at 2.758, 4 Ni at 2.822", "bader_charge_e": -0.3, "moment_muB": 2.77, "expansion_along_the_normal_ang": 0.06, "starts_on_the_coarser_mesh": [{"start": "one of the search's, from 10.5 μB on the guest", "ended": "as the one given"}, {"start": "one of the search's, from 3.5 μB on the guest", "energy_eV": 0.0}], "structure": {"cell_ang": [[5.721, -4.045, 0.0], [5.721, 4.045, 0.0], [0.0, -2.023, 14.218]], "atoms_ang": ["Ni 0.000 1.993 0.978", "Al -1.465 0.000 1.093", "Ni 0.000 4.048 3.030", "Al -1.423 2.024 3.055", "Ni 0.000 6.077 5.081", "Al -1.420 4.042 5.079", "Ni 0.000 8.082 7.106", "Al -1.436 6.071 7.101", "Ni 0.000 10.111 9.157", "Al -1.429 8.097 9.131", "Ni 0.000 12.165 11.209", "Al -1.428 10.114 11.166", "Al -1.469 12.058 13.203", "Ni 2.860 2.023 1.034", "Al 1.465 0.000 1.093", "Ni 2.848 4.042 3.071", "Al 1.423 2.024 3.055", "Ni 2.865 6.064 5.085", "Al 1.420 4.042 5.079", "Ni 2.865 8.095 7.102", "Al 1.436 6.071 7.101", "Ni 2.848 10.117 9.116", "Al 1.429 8.097 9.131", "Ni 2.860 12.135 11.153", "Al 1.428 10.114 11.166", "Ni 2.758 14.158 13.202", "Al 1.469 12.058 13.203", "Ni 5.721 2.052 0.986", "Al 4.293 -0.001 1.021", "Ni 5.721 4.037 3.084", "Al 4.292 2.016 3.055", "Ni 5.721 6.051 5.087", "Al 4.285 4.043 5.086", "Ni 5.721 8.107 7.099", "Al 4.301 6.071 7.108", "Ni 5.721 10.121 9.103", "Al 4.298 8.089 9.132", "Ni 5.721 12.107 11.200", "Al 4.256 10.113 11.094", "Ni 5.721 14.158 13.202", "Al 4.252 12.213 13.201", "Ni 8.582 2.023 1.034", "Al 7.149 -0.001 1.021", "Ni 8.593 4.042 3.071", "Al 7.150 2.016 3.055", "Ni 8.577 6.064 5.085", "Al 7.157 4.043 5.086", "Ni 8.577 8.095 7.102", "Al 7.141 6.071 7.108", "Ni 8.593 10.117 9.116", "Al 7.144 8.089 9.132", "Ni 8.582 12.135 11.153", "Al 7.186 10.113 11.094", "Ni 8.684 14.158 13.202", "Al 7.190 12.213 13.201", "Cr 0.000 14.158 13.202"]}}, "guest_on_a_face_r2SCAN": {"face": "upper", "height_over_the_host's_outermost_atom_ang": 0.15, "neighbours_ang": "4 Al at 2.624, 2 Al at 2.676, 2 Ni at 2.748, 2 Ni at 3.020", "bader_charge_e": 0.08, "moment_muB": 3.29, "work_function_eV": {"upper_face": 4.77, "lower_face": 4.87}, "moment_muB_per_cell": 4.28, "starts_on_the_coarser_mesh": [{"start": "one of the search's, from 10.5 μB on the guest", "ended": "as the one given"}, {"start": "one of the search's, from 3.5 μB on the guest", "energy_eV": 0.0}], "structure": {"cell_ang": [[5.721, -4.045, 0.0], [5.721, 4.045, 0.0], [0.0, 0.0, 24.6]], "atoms_ang": ["Ni 0.000 2.024 6.354", "Al -1.430 0.001 6.176", "Ni 0.000 4.047 8.297", "Al -1.430 2.024 8.261", "Ni 0.000 6.069 10.276", "Al -1.430 4.047 10.301", "Ni 0.000 8.092 12.318", "Al -1.430 6.069 12.318", "Ni 0.000 10.115 14.363", "Al -1.426 8.095 14.341", "Ni 0.000 12.136 16.382", "Al -1.446 10.115 16.383", "Al -1.503 12.014 18.473", "Ni 2.857 2.024 6.355", "Al 1.430 0.001 6.176", "Ni 2.860 4.047 8.296", "Al 1.430 2.024 8.261", "Ni 2.859 6.069 10.273", "Al 1.430 4.047 10.301", "Ni 2.860 8.092 12.318", "Al 1.430 6.069 12.318", "Ni 2.861 10.115 14.355", "Al 1.426 8.095 14.341", "Ni 2.860 12.137 16.335", "Al 1.446 10.115 16.383", "Ni 2.728 14.160 18.292", "Al 1.503 12.014 18.473", "Ni 5.721 2.024 6.356", "Al 4.290 0.002 6.176", "Ni 5.721 4.046 8.297", "Al 4.290 2.024 8.260", "Ni 5.721 6.069 10.276", "Al 4.291 4.047 10.301", "Ni 5.721 8.092 12.318", "Al 4.290 6.069 12.318", "Ni 5.721 10.115 14.350", "Al 4.295 8.089 14.341", "Ni 5.721 12.139 16.382", "Al 4.303 10.115 16.354", "Ni 5.721 14.160 18.293", "Al 4.218 12.260 18.473", "Ni 8.584 2.024 6.355", "Al 7.151 0.002 6.176", "Ni 8.581 4.047 8.296", "Al 7.152 2.024 8.260", "Ni 8.582 6.069 10.273", "Al 7.151 4.047 10.301", "Ni 8.581 8.092 12.318", "Al 7.151 6.069 12.318", "Ni 8.580 10.115 14.355", "Al 7.147 8.089 14.341", "Ni 8.581 12.137 16.335", "Al 7.138 10.115 16.354", "Ni 8.713 14.160 18.292", "Al 7.223 12.260 18.473", "Cr 0.000 14.160 18.623"]}}, "clean_slab_r2SCAN": {"work_function_eV": 4.87, "largest_move_from_the_crystal's_sites_ang": 0.11}, "rigid_opening_with_guests_r2SCAN": {"columns": ["opening_ang", "energy_J_per_m2", "traction_GPa", "largest_moment_muB"], "rows": ["0 | 0.0 | -0.14 | 2.77", "0.25 | 0.312 | 21.4 | 2.92", "0.45 | 0.809 | 27.0 | 3.0", "0.52 | 1.001 | 27.4 | 3.02", "0.65 | 1.355 | 26.6 | 3.06", "0.9 | 1.985 | 23.0 | 3.1", "1.4 | 2.875 | 12.9 | 3.11", "2.2 | 3.415 | 3.39 | 3.14", "apart | 3.65 | – | 3.15"]}, "rigid_opening_clean_r2SCAN": {"columns": ["opening_ang", "energy_J_per_m2", "traction_GPa"], "rows": ["0 | 0.0 | 0.17", "0.25 | 0.322 | 21.9", "0.45 | 0.831 | 27.7", "0.52 | 1.025 | 28.0", "0.65 | 1.386 | 27.3", "0.9 | 2.027 | 23.4", "1.4 | 2.935 | 13.7", "2.2 | 3.5 | 3.41", "apart | 3.744 | –"]}, "run_times": ["r²SCAN relaxation of the crystal, in VASP (2 atoms): 230 s on 16 vCPUs (AMD EPYC).", "a search of cuts and their faces on the learned potential PET-MAD (14 atoms): 77 s on 16 vCPUs (AMD EPYC).", "r²SCAN relaxation of a slab, in VASP (14 atoms): 1,736 s on 16 vCPUs (AMD EPYC).", "r²SCAN trial of moments, in VASP (14 atoms): 523 s on 16 vCPUs (AMD EPYC).", "r²SCAN relaxation of a slab, from a shake, in VASP (14 atoms): 1,610 s on 16 vCPUs (AMD EPYC).", "a search of faces in a wider cell on the learned potential PET-MAD (56 atoms): 253 s on 16 vCPUs (Intel Xeon).", "r²SCAN relaxation of a slab, in VASP, 4 runs (56 atoms): 1,291 to 8,074 s each on 32 vCPUs (AMD EPYC).", "r²SCAN trial of moments, in VASP (56 atoms): 5,514 s on 32 vCPUs (Intel Xeon).", "r²SCAN relaxation of a slab, from a shake, in VASP (56 atoms): 6,139 s on 32 vCPUs (AMD EPYC).", "a search of a guest's sites on the learned potential PET-MAD (56 atoms): 70 s on 16 vCPUs (Intel Xeon).", "r²SCAN single point of the closed cell, in VASP, 3 runs (56 atoms): 1,421 to 6,854 s each on 32 vCPUs (AMD EPYC).", "r²SCAN single point of a slab, in VASP, 4 runs (56 atoms): 3,327 to 18,906 s each on 32 vCPUs (AMD EPYC, Intel Xeon).", "r²SCAN single point of a partly opened cut, in VASP, 14 runs (56 atoms): 2,170 to 10,158 s each on 32 vCPUs (AMD EPYC, Intel Xeon).", "PBEsol relaxation of the crystal, in VASP (2 atoms): 21 s on 16 vCPUs (AMD EPYC).", "PBEsol single point of the closed cell, in VASP, 2 runs (56 atoms): 3,093 to 3,343 s each on 32 vCPUs (AMD EPYC, Intel Xeon).", "PBEsol single point of a slab, in VASP, 4 runs (56 atoms): 1,531 to 8,569 s each on 32 vCPUs (AMD EPYC, Intel Xeon).", "PBEsol single point of a partly opened cut, in VASP, 2 runs (56 atoms): 1,914 to 4,275 s each on 32 vCPUs (AMD EPYC, Intel Xeon).", "RPBE relaxation of the crystal, in VASP (2 atoms): 35 s on 16 vCPUs (AMD EPYC).", "RPBE single point of the closed cell, in VASP, 2 runs (56 atoms): 1,835 to 4,412 s each on 32 vCPUs (AMD EPYC, Intel Xeon).", "RPBE single point of a slab, in VASP, 4 runs (56 atoms): 2,106 to 6,548 s each on 32 vCPUs (AMD EPYC, Intel Xeon).", "RPBE single point of a partly opened cut, in VASP, 2 runs (56 atoms): 2,249 to 5,316 s each on 32 vCPUs (AMD EPYC).", "r²SCAN+rVV10 single point of the closed cell, in VASP, 2 runs (56 atoms): 1,613 to 7,258 s each on 32 vCPUs (AMD EPYC, Intel Xeon).", "r²SCAN+rVV10 single point of a slab, in VASP, 4 runs (56 atoms): 2,456 to 13,986 s each on 32 vCPUs (AMD EPYC, Intel Xeon).", "r²SCAN+rVV10 single point of a partly opened cut, in VASP, 2 runs (56 atoms): 2,231 to 5,719 s each on 32 vCPUs (AMD EPYC, Intel Xeon).", "r²SCAN relaxation of the crystal with its guest, in VASP, 2 runs (56 atoms): 9,852 to 12,872 s each on 32 vCPUs (AMD EPYC)."]}